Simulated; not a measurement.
{"film": "amorphous Ga–Zn oxide (Ga:Zn = 1:5)", "defect": "one added O", "series": "Added O atoms in amorphous Ga–Zn oxide (Ga:Zn = 1:5), from site to site", "method": "Plane-wave PAW DFT in our DFT code, at the one k-point (¼, ¼, ¼) and at the film's own fixed lattice. r²SCAN found the structures, with the middle of a smooth cutoff at 330 eV in the searches and then at 540 eV. HSE06, DD-PBE0 and HISS are single points at those structures, at 510 eV. DD-PBE0 has 1/ε∞ = 0.288 of exact exchange, by the film's calculated ε∞, and HISS is a double range-separated hybrid. An even number of electrons was relaxed without spin, and then tested for a lower magnetic state in r²SCAN, but in the hybrids only at a peroxide's saddles with a narrow gap. \"HSE06, relaxed\" is no single point, but has each structure converged again in HSE06. At each charge DFT relaxed starting structures about the site. Where a first round of those gave a form of the wanted sort, with an even number of electrons, a learned potential proposed more. The lowest form of that sort was taken, which needn't be the lowest in the cell. Where hops were searched, it then settled, step by step, into any lower minimum that it reaches with its charge kept, either over less than 0.2 eV or, if that minimum is no hop away, by a way no higher than its lowest hop. The film wasn't annealed about it. At −2 the added O is an oxide ion like the rest, and is taken to be the one that is left over when all O are matched to the perfect film's sites by the least movement. At 0 two O are bonded, as a peroxide. The first starts lay within about 3.5 Å of the chosen O, and were followed wherever they relaxed to. The charge −1, which has one hole within 4.2 Å of the added O, was searched from their forms. A single hole counts as trapped if two atoms have at least 0.45 of its spin in r²SCAN, by Hirshfeld's moments. r²SCAN tends to spread a hole, and to distort the film too little about it. It may find none where a hybrid would, and the hybrids' single points may bind one too weakly. That, or a missed form, would make the correlation energy U too low. So a hole was also relaxed in HSE06 directly, with the metals pushed back from one O near the defect, and the spin set there. It began from r²SCAN's lowest minimum, or from the form with no hole, and r²SCAN's starts may include its result. In \"HSE06, relaxed\", levels and comparisons between sites take the lower of the two forms, unless that hole went over 4.2 Å away. Where it's over 0.1 eV the lower, those comparisons leave out the other methods' values that involve this charge, as a film's means always do. They leave out those values in every method where HSE06's hole didn't stay at the defect, and r²SCAN's lies over 0.2 eV above one that spread or went elsewhere. A hop moves the defect by over 1.5 Å, or changes which anions are bonded to each other. It keeps its charge all the way, and in r²SCAN has a barrier back of at least 0.15 eV. Ways on which the charge leaves for a band weren't aimed at, and don't count. An oxide ion often moves by pushing on the next, so any O within 3 Å of it may make that move. But where the spare's own place moves no more than 1.5 Å, it's called a rearrangement, and isn't ranked among the ion's hops. A peroxide's paths were searched without spin, so a lower one on which its two holes part would be missed. A hop's barrier is r²SCAN's highest saddle over the start, with no zero-point energy or correction for images. Where it has several, those within 0.1 eV of that one were tested too, and some lower ones, as where its prefactor is large. So was every saddle at which a peroxide's bond is over 1.6 Å long, or shared with a third O, as the hybrids raise those. Its rate adds the waiting time over any of them that lengthens the wait by a quarter or more in some method. An untested one may still be the slowest. A rate is along that one way, and counts no time in any minimum but the start. A hop's end may fall further. A single hop may be undone, so these aren't the activation energies of diffusion. Climbing-image nudged elastic bands (NEBs) ran towards the likeliest neighbouring minima. A saddle was sought at each hump, and any that converged was relaxed down both sides, until saddles, or NEBs with no hump, joined the two ends, or a few rounds had run. The lowest hops found are given, with each sort of end in turn. Rates are from harmonic transition-state theory with quantum modes and no thermal expansion, times Skodje and Truhlar's tunnelling factor for a parabolic barrier. A prefactor is one saddle's rate divided by exp(−barrier/kT), so it includes the zero-point energy, which the barrier leaves out. Every method's rate has r²SCAN's prefactor, in which any other mode within 15 cm⁻¹ of zero counts as 15. The modes are the whole cell's, at the lower cutoff. Structures and charges are r²SCAN's. A way that was still unjoined after a few rounds of NEBs was dropped, unless those put it under every joined hop, in which case more were run. In, Ga and Zn count as bonded to O, F or N within 2.65, 2.35 and 2.5 Å, and to Cl within 0.35 more. Two anions are bonded within 2.1 Å, or 2.3 with Cl. A metal's count of O leaves out an added O₂. Its bond to O is broken or made if it passes that length by 0.15 Å on both sides.", "film's_making": "The film is modelled by 7 cubic, periodic and stoichiometric cells of 150 atoms, with no surface and no hydrogen of their own. A learned potential cooled each from a melt, at 30 K/ps from 1,900 to 700 K, at no pressure. Most compositions were cooled more slowly, but those like this one then tend to crystallise. 1 more of this film's cells was dropped for beginning to crystallise. r²SCAN relaxed the cells to zero pressure, though a cube keeps a shear stress of about 1 GPa, and aged them: it put a vacancy (neutral, and +2) or a proton at each O, or a hydride beside each metal atom, relaxed, undid that and relaxed again, and kept any form that was over 0.04 eV lower with no O–O or metal–metal bond. A wider search can still find lower ones. A sputtered or ALD film isn't made so, and its structure may differ.", "known_errors": "At 14 sites of seven such defects in two compositions, r²SCAN's search was repeated with about twice the starts and paths. Two, of F and Cl in an O's place, found lower starts and hadn't ended. Of the others' 14 lowest barriers, eight stayed within 0.05 eV, and six fell, by 3 to 23%, so a lower hop is often missed. Converged again in cells four times as large, in r²SCAN at the lower cutoff, 13 barriers moved by 0.06 eV (root mean square; 4% of their mean), and one of them by about 20%. Another, which moves 26 atoms, didn't converge there. At the same structures, 94 r²SCAN barriers, none of them O₂'s, differed in VASP by 0.05 eV (root mean square; 4% of their mean), and the oxide ion's by 9%. Against the RPA at the same structures, 131 barriers of F, Cl, N₂ and the oxide ion differed by 8% in r²SCAN, 4% in HSE06, 5% in DD-PBE0 and 14% in HISS (root mean squares, over their mean of 1.3 eV). But 31 of a peroxide were on average 5% under the RPA's in r²SCAN, and 28% over it in HSE06, 33% in DD-PBE0 and 55% in HISS. These defects' prefactors weren't tested, and nor was the harmonic approximation.", "lab_check": "We know of no measured barrier or rate that is surely this defect's, so these values are unchecked.", "cell": {"atoms": "Ga12 Zn60 O78", "side_Å": 12.41, "film's_density_g/cm³": 5.27}, "site": "cell 3, site 119, an O that was chosen at random, apart from its cell's others", "charges": [{"charge": "−2", "start": {"it_is": "an oxide ion", "its_anions": [{"atom": "O", "its_metals_(and_how_many_O_each_has)": "Zn at 1.99 Å (4 O), Zn at 2.03 Å (5 O), Zn at 2.12 Å (4 O), Zn at 2.16 Å (4 O), Zn at 2.29 Å (5 O)", "Bader_charge_e": -1.3}]}, "other_charges'_lowest_forms,_with_electrons_at_the_conduction_edge": {"0": {"away_Å": 2.6, "over_this_start,_with_that_move_but_no_barrier_eV": {"r²SCAN": 1.62, "HSE06": 2.04, "DD-PBE0": 2.98, "HISS": 2.97, "HSE06, relaxed": 2.05}}, "−1": {"away_Å": 3.1, "over_this_start,_with_that_move_but_no_barrier_eV": {"r²SCAN": 0.86, "HSE06": 1.6, "DD-PBE0": 2.14, "HISS": 2.22, "HSE06, relaxed": 1.51}}}, "search": "22 relaxations at neighbouring places, 30 NEBs and 26 saddles, some of which may be the same", "hops": [{"hop": "the spare oxide ion moves on", "the_spare's_place_moves,_whichever_O_takes_it,_by_Å": 3.37, "saddles_on_the_way": 3, "film's_change": {"furthest_move": "O by 3.37 Å", "move_over_0.5_Å": "8 O and 3 Zn", "bonds_broken": "8 Zn–O", "bonds_made": "7 Zn–O"}, "saddle": {"its_unstable_mode_moves_most": "O", "moving_O's_metals": "Zn at 1.96 Å (5 O), Zn at 2.01 Å (5 O), Zn at 2.13 Å (5 O), Zn at 2.13 Å (5 O), Zn at 2.40 Å (4 O)", "atoms_within_3.5_Å_of_the_moving_O_xyz": "O 0.00 0.00 0.00; Zn 0.23 1.80 0.76; Zn -1.12 -0.73 1.51; Zn -1.74 -0.43 -1.15; Zn 0.60 -1.78 -1.00; Zn 1.86 -0.95 1.20; O -1.11 -2.24 -0.03; O 1.68 1.98 -0.72; O -1.04 1.10 2.39; O -1.02 0.80 -2.63; O 0.69 -1.10 2.67; O 2.18 -0.83 -1.89; Zn 0.55 1.86 -2.34; O 1.62 1.78 2.21; Zn 3.08 0.68 -0.97; O 2.02 -2.72 0.23", "imaginary_wavenumber_cm⁻¹": 108}, "end": {"it_is": "an oxide ion", "its_anions": [{"atom": "O", "its_metals_(and_how_many_O_each_has)": "Zn at 1.93 Å (4 O), Zn at 1.98 Å (5 O), Zn at 1.99 Å (5 O), Zn at 2.01 Å (5 O)", "Bader_charge_e": -1.29}]}, "end_over_the_start_eV": {"r²SCAN": 0.47, "HSE06": 0.5, "DD-PBE0": 0.54, "HISS": 0.72, "HSE06, relaxed": 0.48}, "barrier_eV": {"r²SCAN": 1.02, "HSE06": 1.09, "DD-PBE0": 1.15, "HISS": 1.4, "HSE06, relaxed": 1.09}, "barrier's_range_across_methods": {"eV": 0.39, "percent_of_their_mean": 34}, "zero-point_change_eV": -0.09, "rates": {"100 °C": {"prefactor_THz": 35.0, "log10_of_the_rate_per_second": {"r²SCAN": -0.2, "HSE06": -1.2, "DD-PBE0": -2.0, "HISS": -5.4, "HSE06, relaxed": -1.2}, "range_in_decades": 5.3}, "250 °C": {"prefactor_THz": 23.0, "log10_of_the_rate_per_second": {"r²SCAN": 3.6, "HSE06": 2.9, "DD-PBE0": 2.3, "HISS": -0.2, "HSE06, relaxed": 2.8}, "range_in_decades": 3.7}, "400 °C": {"prefactor_THz": 19.0, "log10_of_the_rate_per_second": {"r²SCAN": 5.7, "HSE06": 5.1, "DD-PBE0": 4.7, "HISS": 2.8, "HSE06, relaxed": 5.1}, "range_in_decades": 2.9}}, "notes": ["At the end, in r²SCAN, the highest filled level lies over the conduction edge or within 0.3 eV of it, so in a larger cell the band may take its electrons."]}, {"hop": "the spare oxide ion moves on", "the_spare's_place_moves,_whichever_O_takes_it,_by_Å": 2.11, "saddles_on_the_way": 3, "film's_change": {"furthest_move": "O by 2.11 Å", "move_over_0.5_Å": "8 O and 2 Zn", "bonds_broken": "2 Ga–O and 7 Zn–O", "bonds_made": "2 Ga–O and 3 Zn–O"}, "saddle": {"its_unstable_mode_moves_most": "O", "moving_O's_metals": "Zn at 1.92 Å (5 O), Zn at 1.99 Å (5 O), Zn at 2.02 Å (5 O)", "atoms_within_3.5_Å_of_the_moving_O_xyz": "O 0.00 0.00 0.00; Zn -1.01 -1.60 -0.31; Zn 0.28 1.93 0.38; Zn 1.98 -0.39 -0.10; Ga 0.14 -0.53 2.32; O 1.58 0.58 1.82; Ga -0.96 1.03 -2.17; O -1.35 -0.78 -2.23; O -1.00 -1.98 1.75; O -1.26 2.39 -0.99; O 1.77 -1.89 -1.59; O 0.70 0.87 -3.03; Zn 0.54 -1.14 -3.03; O 1.42 2.92 -1.02", "imaginary_wavenumber_cm⁻¹": 149}, "end": {"it_is": "an oxide ion", "its_anions": [{"atom": "O", "its_metals_(and_how_many_O_each_has)": "Ga at 1.83 Å (4 O), Zn at 2.07 Å (4 O), Zn at 2.14 Å (5 O), Zn at 2.21 Å (5 O)", "Bader_charge_e": -1.3}]}, "end_over_the_start_eV": {"r²SCAN": 0.79, "HSE06": 0.81, "DD-PBE0": 0.88, "HISS": 1.12, "HSE06, relaxed": 0.81}, "barrier_eV": {"r²SCAN": 1.16, "HSE06": 1.21, "DD-PBE0": 1.27, "HISS": 1.48, "HSE06, relaxed": 1.21}, "barrier's_range_across_methods": {"eV": 0.33, "percent_of_their_mean": 26}, "zero-point_change_eV": -0.08, "other_saddles_that_slow_it": [{"over_r²SCAN's_highest_eV": {"r²SCAN": -0.02, "HSE06": -0.03, "DD-PBE0": -0.04, "HISS": -0.09}, "imaginary_wavenumber_cm⁻¹": 124, "zero-point_change_eV": -0.06, "prefactor_THz": {"100 °C": 14.0, "250 °C": 11.0, "400 °C": 9.8}}], "rates": {"100 °C": {"prefactor_THz": 44.0, "log10_of_the_rate_per_second": {"r²SCAN": -2.4, "HSE06": -3.1, "DD-PBE0": -3.8, "HISS": -6.5, "HSE06, relaxed": -3.1}, "range_in_decades": 4.1}, "250 °C": {"prefactor_THz": 32.0, "log10_of_the_rate_per_second": {"r²SCAN": 1.9, "HSE06": 1.4, "DD-PBE0": 0.9, "HISS": -1.0, "HSE06, relaxed": 1.4}, "range_in_decades": 2.9}, "400 °C": {"prefactor_THz": 27.0, "log10_of_the_rate_per_second": {"r²SCAN": 4.3, "HSE06": 3.9, "DD-PBE0": 3.5, "HISS": 2.1, "HSE06, relaxed": 3.9}, "range_in_decades": 2.2}}, "notes": ["Its rates count the other saddle given too, while the barrier and the prefactor beside them are those of r²SCAN's highest alone. A height over it is from single points at both saddles, as the search left them, with spin tested only at a narrow gap. Relaxed HSE06 takes HSE06's."]}], "barriers_of_the_other_hops_that_were_found,_in_r²SCAN_at_the_lower_cutoff_eV": [1.26, 1.32], "notes": ["In r²SCAN, another charge's lowest form lies under the top of every hop that was found, so it may sooner change its charge. Doing so in place may take more."]}, {"charge": "0", "start": {"it_is": "a peroxide ion", "bonds": ["O–O at 1.491 Å"], "its_anions": [{"atom": "O", "its_metals_(and_how_many_O_each_has)": "Zn at 1.93 Å (4 O), Zn at 1.95 Å (4 O)", "Bader_charge_e": -0.7}, {"atom": "O", "its_metals_(and_how_many_O_each_has)": "Zn at 1.95 Å (4 O), Ga at 1.98 Å (5 O)", "Bader_charge_e": -0.71}]}, "other_charges'_lowest_forms,_with_electrons_at_the_conduction_edge": {"−1": {"away_Å": 4.2, "over_this_start,_with_that_move_but_no_barrier_eV": {"r²SCAN": -0.76, "HSE06": -0.44, "DD-PBE0": -0.85, "HISS": -0.75, "HSE06, relaxed": -0.55}}, "−2": {"away_Å": 2.6, "over_this_start,_with_that_move_but_no_barrier_eV": {"r²SCAN": -1.62, "HSE06": -2.04, "DD-PBE0": -2.98, "HISS": -2.97, "HSE06, relaxed": -2.05}}}, "search": "36 relaxations at neighbouring places, 23 NEBs and 29 saddles, some of which may be the same", "hops": [{"hop": "the O–O bond passes to another pair of O", "saddles_on_the_way": 1, "film's_change": {"furthest_move": "O by 1.20 Å", "move_over_0.5_Å": "3 O and 1 Zn", "bonds_broken": "1 Zn–O", "bonds_made": "1 Zn–O"}, "saddle": {"its_unstable_mode_moves_most": "O", "bonds": ["O–O at 2.010 Å", "O–O at 2.092 Å"], "its_anions": [{"atom": "O", "its_metals_(and_how_many_O_each_has)": "Zn at 1.91 Å (4 O), Zn at 1.91 Å (4 O), Zn at 2.06 Å (4 O)", "Bader_charge_e": -1.01}, {"atom": "O", "its_metals_(and_how_many_O_each_has)": "Zn at 1.94 Å (4 O), Zn at 1.96 Å (4 O), Zn at 2.03 Å (4 O)", "Bader_charge_e": -1.03}, {"atom": "O", "its_metals_(and_how_many_O_each_has)": "Zn at 1.91 Å (4 O), Ga at 2.01 Å (5 O)", "Bader_charge_e": -0.7}], "moving_O's_metals": "Zn at 1.91 Å (4 O), Ga at 2.01 Å (5 O)", "atoms_within_3.5_Å_of_the_moving_O_xyz": "O 0.00 0.00 0.00; Zn 0.51 1.83 0.27; Ga -1.26 -1.54 -0.27; O -1.28 1.40 -0.68; O 1.95 -0.49 0.56; O -0.04 -2.60 0.59; O -1.02 -1.17 -2.18; Zn -1.08 0.79 -2.48; Zn 1.82 -2.33 -0.02; O -2.84 -0.89 0.61; O 1.98 2.20 -0.91; Zn -3.00 1.05 0.06; Zn 3.06 0.54 -0.68; O 0.27 2.48 1.99; Zn 0.74 -1.60 -2.91", "imaginary_wavenumber_cm⁻¹": 284}, "end": {"it_is": "a peroxide ion", "bonds": ["O–O at 1.495 Å"], "its_anions": [{"atom": "O", "its_metals_(and_how_many_O_each_has)": "Zn at 1.98 Å (4 O), Zn at 1.98 Å (5 O)", "Bader_charge_e": -0.72}, {"atom": "O", "its_metals_(and_how_many_O_each_has)": "Zn at 1.98 Å (4 O), Ga at 2.12 Å (5 O)", "Bader_charge_e": -0.71}]}, "end_over_the_start_eV": {"r²SCAN": 0.49, "HSE06": 0.54, "DD-PBE0": 0.54, "HISS": 0.54, "HSE06, relaxed": 0.53}, "barrier_eV": {"r²SCAN": 1.42, "HSE06": 1.96, "DD-PBE0": 2.08, "HISS": 2.37, "HSE06, relaxed": 1.93}, "barrier's_range_across_methods": {"eV": 0.96, "percent_of_their_mean": 49}, "zero-point_change_eV": -0.05, "rates": {"100 °C": {"prefactor_THz": 44.0, "log10_of_the_rate_per_second": {"r²SCAN": -5.5, "HSE06": -12.8, "DD-PBE0": -14.4, "HISS": -18.4, "HSE06, relaxed": -12.5}, "range_in_decades": 12.9}, "250 °C": {"prefactor_THz": 35.0, "log10_of_the_rate_per_second": {"r²SCAN": -0.1, "HSE06": -5.3, "DD-PBE0": -6.5, "HISS": -9.3, "HSE06, relaxed": -5.1}, "range_in_decades": 9.2}, "400 °C": {"prefactor_THz": 32.0, "log10_of_the_rate_per_second": {"r²SCAN": 2.9, "HSE06": -1.2, "DD-PBE0": -2.0, "HISS": -4.3, "HSE06, relaxed": -1.0}, "range_in_decades": 7.2}}}], "barriers_of_the_other_hops_that_were_found,_in_r²SCAN_at_the_lower_cutoff_eV": [1.51, 1.81], "notes": ["In r²SCAN, HSE06, DD-PBE0, HISS and relaxed HSE06, another charge's lowest form lies under the top of every hop that was found, so it may sooner change its charge in a film that has free electrons. Doing so in place may take more."]}], "note_on_the_runs": "A run of rough relaxations has up to four, with the time of all and the steps of the longest.", "run_times": ["rough r²SCAN relaxations of a search, in our DFT code, 15 runs (151 atoms): 245 to 1,869 s each on 4 vCPUs (AMD EPYC, Intel Xeon).", "rough r²SCAN bands, with their saddles and descents, in our DFT code, 53 runs (151 atoms): 196 to 4,853 s each on 4 vCPUs (AMD EPYC, Intel Xeon).", "r²SCAN saddle search and single point, in our DFT code, 3 runs (151 atoms): 249 to 1,915 s each on 8 vCPUs (Intel Xeon).", "single points in HSE06, DD-PBE0, HISS, with the search for lower states, in our DFT code, 6 runs (151 atoms): 35 to 52 s each on one H100.", "HSE06 saddle search and single point, in our DFT code, 3 runs (151 atoms): 27 to 37 s each on one H100.", "r²SCAN relaxation and single point, in our DFT code, 3 runs (151 atoms): 542 to 564 s each on 8 vCPUs (Intel Xeon).", "HSE06 relaxation and single point, in our DFT code, 3 runs (151 atoms): 21 to 37 s each on one H100.", "the whole cell's rough r²SCAN force constants, by finite differences, in our DFT code, 6 runs (151 atoms): 133 to 166 s each on one H100.", "single points in r²SCAN, HSE06, DD-PBE0, HISS, with the search for lower states, in our DFT code, 2 runs (151 atoms): 48 to 51 s each on one H100."]}